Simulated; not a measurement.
{"material": "F-43m CdS(100) on P4₃2₁2 ZnP₂(001)", "family": "junctions of semiconductors and insulators", "design": {"substrate": "ZnP2", "film": "CdS F-43m", "fit": 1}, "method": "One abrupt interface between two stoichiometric slabs in vacuum, at 0 K, with the film strained to the substrate. Indices are on the axes of each space group's standard setting. Each crystal was relaxed beforehand in r²SCAN+rVV10 in VASP. The learned potential PET-MAD ranked its faces and endings, and with D3 chose the arrangement, and but for magnetic metals and some other magnets set the film's thinning and inner displacements and each slab's far face, which DFT holds as they are. r²SCAN+rVV10 in our DFT code (PAW, 480 eV, dipole correction) relaxed up to 6 Å on each side of the interface, and the same atoms of each slab alone, for up to three pairs of endings. The values are those of the pair with the highest work of separation less the cost of its two cuts, which is the potential's less what the bare slabs gain in DFT. Band edges are those of the unstrained bulk crystals in HSE06, plus any spin–orbit shift from r²SCAN in VASP, lined up by the atoms' potentials in each slab's middle, and followed to the interface along any field there.", "check_against_measurements": {"summary": "The valence offsets were compared with published measurements on 103 pairs, whatever face was measured, and the conduction offsets on 40, many of them derived from measured gaps. They were 0.91 and 0.93 eV off (root mean square). Half of the valence offsets were within 0.38 eV, but 19 missed by over 1 eV, and the worst by 3.9 eV. Sorted afterwards, those with a face that is said to be made neutral by a partly filled plane, or with a warning of a field, did no better than predicting no change, and those with a gap of over 6 eV were about 1.2 eV off. The work and the dipole are unchecked. About a fifth of the library was added after this comparison: most of its magnets, ordered alloys and semimetals, every crystal of over 24 atoms, and those with Pr, Nd or a noble gas.", "properties": {"valence offset": {"bar": "missed, with a mean error in a change of 0.92 eV, against a bar of 0.35 and 1.76 for predicting no change", "least_change_taken_as_resolved": "0.95 eV"}, "conduction offset": {"bar": "missed, with a mean error in a change of 0.70 eV, against a bar of 0.35 and 1.42 for predicting no change", "least_change_taken_as_resolved": "0.95 eV"}}}, "known_limit": "Our DFT code often warns that a k-mesh, which is shifted off Γ, lacks the crystal's symmetry. For 107 bulk crystals with that warning, the HSE06 gaps were within 0.1 eV of VASP's. Its effect on the slabs is untested.", "warnings": ["Nothing tests how far the two crystals would react in time, or whether this interface could be grown. Other faces, endings or oxygen contents can give very different values."], "caution": "Some of these results are doubtful; see the notes after them.", "substrate": {"formula": "ZnP2", "space_group": "P4_32_12", "lattice_lengths_A": [5.037, 5.037, 18.366], "face": "(001)", "cells_in_the_ending": 1, "outer_planes_before_relaxing": "ZnP, P₂ at 1.4 Å, ZnP at 2.7 Å", "on_the_relaxed_bare_face": "each element's outermost atom lies at a depth of 0.0 Å for P and 0.4 Å for Zn", "hse06_gap_eV": 2.12, "r2scan_rvv10_gap_without_spin_orbit_coupling_eV": 1.59, "spin_orbit_coupling_included": true, "bare_ionisation_energy_eV": 5.39, "bare_electron_affinity_eV": 3.26}, "film": {"formula": "CdS", "space_group": "F-43m", "lattice_lengths_A": [5.862, 5.862, 5.862], "face": "(100)", "cells_in_the_ending": 2, "outer_planes_before_relaxing": "Cd, S₂ at 1.5 Å, Cd₂ at 2.9 Å", "on_the_relaxed_bare_face": "each element's outermost atom lies at a depth of 0.0 Å for Cd and 0.3 Å for S", "note": "The lattice lengths are the unstrained crystal's, and the bare levels the strained film's.", "hse06_gap_eV": 2.11, "r2scan_rvv10_gap_without_spin_orbit_coupling_eV": 1.5, "spin_orbit_coupling_included": true, "bare_ionisation_energy_eV": 6.03, "bare_electron_affinity_eV": 3.92}, "fit": "8 cells of CdS(100) on 5 of ZnP₂(001), with [001] along [120], in 126.8 Å² and 248 atoms; the film is strained by −3.9% and −3.9% in the plane and +5.8% along its normal", "values": {"valence_offset_eV": -0.62, "conduction_offset_eV": -0.63, "work_of_separation_J_per_m2": 0.53, "shortest_distance_across_A": 2.38, "interface_dipole_eV": 0.03, "alignment": "staggered (type II), with the lower conduction edge in CdS and the higher valence edge in ZnP₂"}, "standard_errors": {}, "definitions": {"valence_offset_eV": "The film's valence edge less the substrate's.", "conduction_offset_eV": "The film's conduction edge less the substrate's.", "work_of_separation_J_per_m2": "The energy to part the interface into two relaxed slabs, with the film still strained.", "shortest_distance_across_A": "The shortest distance between an atom of the substrate and one of the film.", "interface_dipole_eV": "How far joining raises the film's levels against the substrate's, from where a common vacuum level puts them."}, "search": ["the learned potential PET-MAD, with D3's dispersion, relaxed 32 placings of 2 pairs of endings, and has a work of separation of 0.58 J/m² for this one", "ZnP₂ ends, before relaxing and in one cell of its face, in ZnP, P₂ at 1.4 Å, ZnP at 2.7 Å", "CdS(100) is made neutral by a partly filled outer plane, and ends, before relaxing and in 2 cells of its face, in Cd, S₂ at 1.5 Å, Cd₂ at 2.9 Å"], "other_endings": ["in the same DFT with CdS ending in S, Cd₂ at 1.5 Å, S₂ at 2.9 Å, which ranks 0.20 J/m² behind: valence offset −0.86 eV, conduction offset −0.87 eV, dipole −0.04 eV and work of separation 0.57 J/m², with a bare ionisation energy of 6.21 eV for CdS and S–P nearest across (its joined cell's furthest atom, of S, moved 2.05 Å; less sure, for a rearranged joined cell and a rearranged bare slab)"], "bonding": "shortest distance across 2.38 Å (S–Zn, the film's atom first); contacts within 1.17 times their covalent radii and 0.7 Å of both atoms' shortest: S–Zn 3.2 per nm² at 2.38–2.64 Å, Cd–P 3.2 per nm² at 2.53–2.61 Å, Cd–Zn 0.8 per nm² at 2.86 Å", "structure": {"cell_A": [[5.037, 10.073, 0.0], [-10.073, 5.037, 0.0], [0.0, 0.0, 56.0]], "symbols": "Zn P P P P Zn Zn P P P P Zn Zn P P P P Zn Zn P P P P Zn Zn P P P P Zn Zn P P P P Zn Zn P P P P Zn Zn P P P P Zn Zn P P P P Zn Zn P P P P Zn Zn P P P P Zn Zn P P P P Zn Zn P P P P Zn Zn P P P P Zn Zn P P P P Zn Zn P P P P Zn Zn P P P P Zn Zn P P P P Zn Zn P P P P Zn Zn P P P P Zn Cd S S Cd Cd S S Cd Cd S S Cd Cd S S Cd Cd S S Cd Cd S S Cd Cd S S Cd Cd S S Cd Cd S S Cd Cd S S Cd Cd S S Cd Cd S S Cd Cd S S Cd Cd S S Cd Cd S S Cd Cd S S Cd Cd S S Cd Cd S S Cd Cd S S Cd Cd S S Cd Cd S S Cd Cd S S Cd Cd S S Cd Cd S S Cd Cd S S Cd Cd S S Cd Cd S S Cd Cd S S Cd Cd S S Cd Cd S S Cd Cd S S Cd Cd S S Cd", "substrate_atoms": 120, "positions_from_the_learned_potential_A": [[-3.0, 9.44, 7.94], [-1.41, 6.05, 7.54], [-2.4, 7.43, 8.89], [-5.0, 5.07, 8.93], [-4.07, 6.63, 10.13], [-0.7, 8.3, 10.28], [-3.29, 5.72, 12.13], [-1.61, 9.07, 12.28], [-0.04, 9.98, 13.48], [-2.48, 7.46, 13.51], [-0.91, 6.56, 14.71], [-4.26, 8.24, 14.86], [-1.84, 5.81, 16.72], [-3.52, 9.16, 16.87], [-2.61, 7.6, 18.07], [-0.1, 10.03, 18.1], [-1.01, 8.47, 19.31], [-4.34, 6.76, 19.46], [-1.82, 9.35, 21.34], [-3.44, 5.96, 21.46], [-4.97, 4.97, 22.64], [-2.6, 7.6, 22.74], [-4.2, 8.5, 23.83], [-0.85, 6.76, 24.14], [-8.04, 4.4, 7.94], [-1.41, 11.08, 7.54], [-2.4, 12.47, 8.89], [-5.0, 10.11, 8.93], [-4.07, 11.66, 10.13], [-5.73, 3.27, 10.28], [-3.29, 10.75, 12.13], [-6.64, 4.04, 12.28], [-5.08, 4.94, 13.48], [-2.48, 12.5, 13.51], [-0.91, 11.59, 14.71], [-4.26, 13.27, 14.86], [-1.84, 10.85, 16.72], [-3.52, 14.2, 16.87], [-2.61, 12.63, 18.07], [-5.13, 5.0, 18.1], [-6.02, 3.41, 19.29], [-4.33, 11.8, 19.48], [-6.78, 4.24, 21.34], [-3.51, 11.04, 21.55], [-5.11, 10.21, 22.78], [-2.56, 12.61, 22.79], [-4.14, 13.7, 23.84], [-0.53, 11.85, 24.11], [2.03, 4.4, 7.94], [-6.44, 6.05, 7.54], [-7.44, 7.43, 8.89], [-10.04, 5.07, 8.93], [-9.1, 6.63, 10.13], [-5.73, 8.3, 10.28], [-8.33, 5.72, 12.13], [-6.64, 9.07, 12.28], [-5.08, 9.98, 13.48], [-7.51, 7.46, 13.51], [-5.95, 6.56, 14.71], [0.77, 3.2, 14.86], [-6.87, 5.81, 16.72], [1.52, 4.12, 16.87], [-7.65, 7.6, 18.07], [-5.13, 10.03, 18.1], [-6.02, 8.46, 19.3], [0.69, 1.74, 19.42], [-6.77, 9.42, 21.3], [-8.43, 6.01, 21.38], [0.04, 0.11, 22.52], [-7.62, 7.65, 22.63], [0.89, 3.57, 23.77], [-5.78, 6.82, 23.78], [2.03, 9.44, 7.94], [-6.44, 11.08, 7.54], [2.63, 7.43, 8.89], [0.03, 5.07, 8.93], [0.97, 6.63, 10.13], [-5.73, 13.34, 10.28], [1.74, 5.72, 12.13], [3.43, 9.07, 12.28], [-5.08, 15.01, 13.48], [2.56, 7.46, 13.51], [-5.95, 11.59, 14.71], [0.77, 8.24, 14.86], [-6.87, 10.85, 16.72], [1.52, 9.16, 16.87], [2.42, 7.6, 18.07], [4.94, 10.03, 18.1], [4.06, 8.45, 19.28], [0.67, 6.8, 19.43], [3.27, 9.36, 21.26], [1.6, 6.04, 21.41], [-0.0, 5.14, 22.55], [2.47, 7.64, 22.66], [0.93, 8.56, 23.87], [-5.9, 12.1, 24.29], [-3.0, 4.4, 7.94], [-1.41, 1.01, 7.54], [-2.4, 2.39, 8.89], [0.03, 10.11, 8.93], [0.97, 11.66, 10.13], [-0.7, 3.27, 10.28], [1.74, 10.75, 12.13], [-1.61, 4.04, 12.28], [-0.04, 4.94, 13.48], [-2.48, 2.42, 13.51], [-0.91, 1.52, 14.71], [-4.26, 3.2, 14.86], [3.2, 10.85, 16.72], [-3.52, 4.12, 16.87], [-2.61, 2.56, 18.07], [-0.1, 5.0, 18.1], [-0.99, 3.41, 19.29], [0.69, 11.81, 19.44], [-1.78, 4.29, 21.29], [1.59, 11.01, 21.42], [0.0, 10.11, 22.6], [-2.59, 2.54, 22.71], [-3.99, 3.55, 24.01], [-0.67, 1.86, 23.96], [-8.43, 7.59, 48.46], [-1.6, 12.3, 48.2], [-7.7, 5.4, 48.2], [-3.39, 11.36, 46.62], [-9.68, 5.07, 46.62], [-4.03, 13.25, 45.06], [-5.26, 4.44, 45.06], [-5.9, 12.62, 43.52], [-7.16, 3.81, 43.52], [-1.5, 11.99, 41.97], [-7.79, 5.69, 41.97], [-5.9, 6.32, 40.42], [-9.68, 5.06, 40.42], [-4.02, 13.25, 38.87], [-5.27, 4.44, 38.87], [-8.42, 7.58, 37.32], [-7.16, 3.81, 37.32], [-1.5, 11.99, 35.77], [-7.79, 5.69, 35.77], [-3.39, 11.36, 34.22], [-9.68, 5.06, 34.22], [-4.02, 13.25, 32.67], [-5.27, 4.44, 32.67], [-8.42, 7.58, 31.12], [-7.16, 3.81, 31.12], [-1.03, 12.17, 29.7], [-8.11, 5.6, 29.6], [-6.2, 6.45, 28.29], [-4.85, 14.64, 28.05], [-3.95, 12.71, 26.82], [-5.33, 5.05, 26.39], [-7.5, 4.23, 25.68], [-5.91, 12.63, 48.46], [-4.12, 7.26, 48.2], [-5.18, 10.43, 48.2], [-5.91, 6.32, 46.62], [-7.16, 10.1, 46.62], [-6.55, 8.21, 45.06], [-2.75, 9.48, 45.06], [-8.42, 7.58, 43.52], [-4.64, 8.84, 43.52], [-4.02, 6.95, 41.97], [-5.27, 10.73, 41.97], [-3.39, 11.36, 40.42], [-7.16, 10.1, 40.42], [-6.53, 8.21, 38.87], [-2.76, 9.47, 38.87], [-5.9, 12.62, 37.32], [-4.64, 8.84, 37.32], [-4.02, 6.95, 35.77], [-5.27, 10.73, 35.77], [-5.9, 6.32, 34.22], [-7.16, 10.1, 34.22], [-6.53, 8.21, 32.67], [-2.76, 9.47, 32.67], [-5.9, 12.62, 31.12], [-4.64, 8.84, 31.12], [-4.06, 6.92, 29.55], [-5.01, 10.8, 29.67], [-2.8, 11.14, 28.34], [-7.02, 10.45, 28.31], [-6.87, 8.39, 26.7], [-2.24, 9.32, 26.75], [-4.53, 8.88, 26.38], [-3.39, 5.07, 48.46], [3.43, 9.78, 48.2], [-2.66, 2.88, 48.2], [1.64, 8.84, 46.62], [-4.64, 2.55, 46.62], [1.01, 10.73, 45.06], [-0.23, 1.92, 45.06], [-0.87, 10.1, 43.52], [-2.13, 1.29, 43.52], [3.54, 9.47, 41.97], [-2.76, 3.18, 41.97], [-0.87, 3.81, 40.42], [-4.64, 2.55, 40.42], [1.02, 10.73, 38.87], [-0.24, 1.92, 38.87], [-3.39, 5.06, 37.32], [-2.13, 1.29, 37.32], [3.54, 9.47, 35.77], [-2.76, 3.18, 35.77], [1.65, 8.84, 34.22], [-4.64, 2.55, 34.22], [1.02, 10.73, 32.67], [-0.24, 1.92, 32.67], [-3.39, 5.06, 31.12], [-2.13, 1.29, 31.12], [3.24, 9.4, 29.54], [-2.6, 3.25, 29.47], [-0.74, 3.49, 27.78], [-4.51, 3.07, 27.83], [0.43, 11.07, 26.38], [-0.58, 1.34, 26.28], [2.46, 10.22, 25.21], [-0.88, 10.11, 48.46], [0.91, 4.75, 48.2], [-0.14, 7.91, 48.2], [-0.87, 3.81, 46.62], [-2.13, 7.58, 46.62], [-1.51, 5.69, 45.06], [2.29, 6.96, 45.06], [-3.39, 5.06, 43.52], [0.39, 6.32, 43.52], [1.02, 4.44, 41.97], [-0.24, 8.21, 41.97], [1.65, 8.84, 40.42], [-2.13, 7.58, 40.42], [-1.5, 5.69, 38.87], [2.28, 6.95, 38.87], [-0.87, 10.1, 37.32], [0.39, 6.32, 37.32], [1.02, 4.44, 35.77], [-0.24, 8.21, 35.77], [-0.87, 3.81, 34.22], [-2.13, 7.58, 34.22], [-1.5, 5.69, 32.67], [2.28, 6.95, 32.67], [-0.87, 10.1, 31.12], [0.39, 6.32, 31.12], [1.02, 4.45, 29.49], [-0.29, 8.16, 29.59], [1.27, 9.09, 27.89], [-2.03, 7.17, 28.02], [-1.06, 5.61, 26.22], [2.75, 7.17, 26.36], [1.45, 5.14, 25.69]], "relaxed_positions_A": [[-3.0, 9.44, 7.94], [-1.41, 6.05, 7.54], [-2.4, 7.43, 8.89], [-5.0, 5.07, 8.93], [-4.07, 6.63, 10.13], [-0.7, 8.3, 10.28], [-3.29, 5.72, 12.13], [-1.61, 9.07, 12.28], [-0.04, 9.98, 13.48], [-2.48, 7.46, 13.51], [-0.91, 6.56, 14.71], [-4.26, 8.24, 14.86], [-1.84, 5.81, 16.72], [-3.52, 9.16, 16.87], [-2.61, 7.6, 18.07], [-0.1, 10.03, 18.1], [-1.02, 8.48, 19.31], [-4.35, 6.77, 19.46], [-1.83, 9.35, 21.34], [-3.44, 5.97, 21.47], [-4.96, 4.96, 22.66], [-2.6, 7.6, 22.75], [-4.2, 8.5, 23.85], [-0.86, 6.77, 24.15], [-8.04, 4.4, 7.94], [-1.41, 11.08, 7.54], [-2.4, 12.47, 8.89], [-5.0, 10.11, 8.93], [-4.07, 11.66, 10.13], [-5.73, 3.27, 10.28], [-3.29, 10.75, 12.13], [-6.64, 4.04, 12.28], [-5.08, 4.94, 13.48], [-2.48, 12.5, 13.51], [-0.91, 11.59, 14.71], [-4.26, 13.27, 14.86], [-1.84, 10.85, 16.72], [-3.52, 14.2, 16.87], [-2.61, 12.63, 18.07], [-5.13, 5.0, 18.1], [-6.03, 3.42, 19.3], [-4.34, 11.8, 19.48], [-6.77, 4.26, 21.34], [-3.51, 11.05, 21.56], [-5.1, 10.22, 22.8], [-2.56, 12.62, 22.8], [-4.12, 13.72, 23.85], [-0.53, 11.88, 24.1], [2.03, 4.4, 7.94], [-6.44, 6.05, 7.54], [-7.44, 7.43, 8.89], [-10.04, 5.07, 8.93], [-9.1, 6.63, 10.13], [-5.73, 8.3, 10.28], [-8.33, 5.72, 12.13], [-6.64, 9.07, 12.28], [-5.08, 9.98, 13.48], [-7.51, 7.46, 13.51], [-5.95, 6.56, 14.71], [0.77, 3.2, 14.86], [-6.87, 5.81, 16.72], [1.52, 4.12, 16.87], [-7.65, 7.6, 18.07], [-5.13, 10.03, 18.1], [-6.03, 8.47, 19.31], [0.69, 1.75, 19.42], [-6.77, 9.44, 21.31], [-8.42, 6.03, 21.39], [0.05, 0.11, 22.54], [-7.61, 7.66, 22.64], [0.91, 3.59, 23.79], [-5.78, 6.8, 23.8], [2.03, 9.44, 7.94], [-6.44, 11.08, 7.54], [2.63, 7.43, 8.89], [0.03, 5.07, 8.93], [0.97, 6.63, 10.13], [-5.73, 13.34, 10.28], [1.74, 5.72, 12.13], [3.43, 9.07, 12.28], [-5.08, 15.01, 13.48], [2.56, 7.46, 13.51], [-5.95, 11.59, 14.71], [0.77, 8.24, 14.86], [-6.87, 10.85, 16.72], [1.52, 9.16, 16.87], [2.42, 7.6, 18.07], [4.94, 10.03, 18.1], [4.05, 8.45, 19.29], [0.67, 6.8, 19.43], [3.27, 9.37, 21.27], [1.6, 6.05, 21.41], [-0.0, 5.16, 22.57], [2.47, 7.65, 22.67], [0.94, 8.58, 23.88], [-5.88, 12.09, 24.27], [-3.0, 4.4, 7.94], [-1.41, 1.01, 7.54], [-2.4, 2.39, 8.89], [0.03, 10.11, 8.93], [0.97, 11.66, 10.13], [-0.7, 3.27, 10.28], [1.74, 10.75, 12.13], [-1.61, 4.04, 12.28], [-0.04, 4.94, 13.48], [-2.48, 2.42, 13.51], [-0.91, 1.52, 14.71], [-4.26, 3.2, 14.86], [3.2, 10.85, 16.72], [-3.52, 4.12, 16.87], [-2.61, 2.56, 18.07], [-0.1, 5.0, 18.1], [-0.99, 3.42, 19.3], [0.69, 11.82, 19.44], [-1.77, 4.29, 21.3], [1.59, 11.03, 21.44], [0.0, 10.12, 22.61], [-2.57, 2.53, 22.74], [-3.96, 3.56, 24.04], [-0.65, 1.86, 23.99], [-8.43, 7.59, 48.49], [-1.6, 12.3, 48.22], [-7.69, 5.39, 48.23], [-3.39, 11.36, 46.65], [-9.68, 5.06, 46.65], [-4.03, 13.24, 45.08], [-5.26, 4.44, 45.08], [-5.9, 12.62, 43.55], [-7.16, 3.8, 43.55], [-1.49, 11.99, 42.0], [-7.79, 5.69, 42.0], [-5.9, 6.32, 40.45], [-9.68, 5.06, 40.45], [-4.01, 13.25, 38.89], [-5.27, 4.43, 38.89], [-8.42, 7.58, 37.34], [-7.16, 3.8, 37.34], [-1.49, 11.99, 35.79], [-7.79, 5.69, 35.79], [-3.38, 11.36, 34.24], [-9.68, 5.06, 34.24], [-4.01, 13.25, 32.69], [-5.27, 4.43, 32.69], [-8.42, 7.58, 31.14], [-7.16, 3.8, 31.14], [-1.02, 12.17, 29.73], [-8.11, 5.6, 29.63], [-6.21, 6.46, 28.3], [-4.86, 14.65, 28.07], [-3.95, 12.71, 26.86], [-5.32, 5.05, 26.43], [-7.46, 4.19, 25.69], [-5.91, 12.62, 48.49], [-4.12, 7.26, 48.22], [-5.18, 10.43, 48.23], [-5.91, 6.32, 46.65], [-7.16, 10.1, 46.65], [-6.54, 8.21, 45.08], [-2.74, 9.47, 45.08], [-8.42, 7.58, 43.55], [-4.64, 8.84, 43.55], [-4.01, 6.95, 42.0], [-5.27, 10.73, 42.0], [-3.38, 11.36, 40.45], [-7.16, 10.1, 40.45], [-6.53, 8.21, 38.89], [-2.75, 9.47, 38.89], [-5.9, 12.62, 37.34], [-4.64, 8.84, 37.34], [-4.01, 6.95, 35.79], [-5.27, 10.73, 35.79], [-5.9, 6.32, 34.24], [-7.16, 10.1, 34.24], [-6.53, 8.21, 32.69], [-2.75, 9.47, 32.69], [-5.9, 12.62, 31.14], [-4.64, 8.84, 31.14], [-4.06, 6.92, 29.58], [-4.99, 10.8, 29.7], [-2.78, 11.14, 28.36], [-7.02, 10.46, 28.33], [-6.88, 8.4, 26.74], [-2.24, 9.32, 26.77], [-4.54, 8.91, 26.38], [-3.39, 5.07, 48.49], [3.43, 9.78, 48.22], [-2.66, 2.87, 48.23], [1.65, 8.84, 46.65], [-4.64, 2.54, 46.65], [1.01, 10.73, 45.08], [-0.23, 1.92, 45.08], [-0.86, 10.1, 43.55], [-2.12, 1.28, 43.55], [3.54, 9.47, 42.0], [-2.75, 3.17, 42.0], [-0.86, 3.8, 40.45], [-4.64, 2.54, 40.45], [1.02, 10.73, 38.89], [-0.24, 1.91, 38.89], [-3.38, 5.06, 37.34], [-2.12, 1.28, 37.34], [3.54, 9.47, 35.79], [-2.75, 3.17, 35.79], [1.65, 8.84, 34.24], [-4.64, 2.54, 34.24], [1.02, 10.73, 32.69], [-0.24, 1.91, 32.69], [-3.38, 5.06, 31.14], [-2.12, 1.28, 31.14], [3.24, 9.39, 29.58], [-2.58, 3.25, 29.5], [-0.74, 3.5, 27.78], [-4.5, 3.06, 27.84], [0.43, 11.06, 26.42], [-0.57, 1.34, 26.31], [2.46, 10.23, 25.22], [-0.87, 10.1, 48.49], [0.92, 4.74, 48.22], [-0.14, 7.91, 48.23], [-0.87, 3.8, 46.65], [-2.12, 7.58, 46.65], [-1.51, 5.69, 45.08], [2.29, 6.96, 45.08], [-3.38, 5.06, 43.55], [0.39, 6.32, 43.55], [1.02, 4.43, 42.0], [-0.24, 8.21, 42.0], [1.65, 8.84, 40.45], [-2.12, 7.58, 40.45], [-1.49, 5.69, 38.89], [2.28, 6.95, 38.89], [-0.86, 10.1, 37.34], [0.39, 6.32, 37.34], [1.02, 4.43, 35.79], [-0.24, 8.21, 35.79], [-0.86, 3.8, 34.24], [-2.12, 7.58, 34.24], [-1.49, 5.69, 32.69], [2.28, 6.95, 32.69], [-0.86, 10.1, 31.14], [0.39, 6.32, 31.14], [1.02, 4.44, 29.52], [-0.29, 8.16, 29.62], [1.28, 9.06, 27.89], [-2.02, 7.17, 28.03], [-1.06, 5.61, 26.24], [2.76, 7.18, 26.41], [1.45, 5.17, 25.69]], "largest_force_eV_per_A": 0.037}, "notes_on_the_results": {"warnings": ["CdS's bare levels, and so the dipole, are those of its partly filled plane, and may be far from a real surface's. So may the line-up, where the crystals hardly bond.", "The joined cell has rearranged, moving an atom of Cd in CdS by 1.7 Å, and another search could end elsewhere.", "Alone, the slab of CdS has rearranged, moving an atom of Cd by 1.3 Å. Its bare levels are that slab's, and the work is measured against it."]}, "run_times": ["structure search with the learned potential PET-MAD and D3 (248 atoms): 617 s on 16 vCPUs (AMD EPYC).", "r²SCAN+rVV10 potentials and edges of a bulk crystal in our DFT code, 2 runs (2 to 24 atoms): 7 to 13 s each on 16 vCPUs (AMD EPYC, Intel Xeon).", "HSE06 band edges of a bulk crystal in our DFT code (24 atoms): 18 s on 60 vCPUs (AMD EPYC).", "HSE06 band edges of a bulk crystal in our DFT code (2 atoms): 7 s on 16 vCPUs (Intel Xeon).", "r²SCAN+rVV10 relaxation of a slab in our DFT code, 5 runs (120 to 248 atoms): 207 to 1,162 s each on 16 vCPUs (Intel Xeon).", "r²SCAN+rVV10 single point of a slab in our DFT code, 5 runs (120 to 248 atoms): 103 to 289 s each on 16 vCPUs (AMD EPYC, Intel Xeon)."]}